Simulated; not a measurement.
{"series": "Adsorption of the hydrogen halides on amorphous Si₃N₄ with 4.3 F and 4.3 NH per nm²", "what_changes": "the halogen", "about": "These values are gathered from the members' own records, and the series may have further members that aren't given here. A pair of members is compared in the methods that have both. The methods disagree on it if two put it in opposite orders, each by more than any stated margin, and it's otherwise too close to tell if one is within that margin. Signs are counted likewise. A percentage is null where the mean size is within the margin. Agreement between methods doesn't show that they're right.", "quantities": [{"quantity": "adsorption energy, in eV", "methods_and_checks": ["Plane-wave PAW DFT, with one adsorbate in a periodic slab's cell. A learned potential proposed the poses, r²SCAN+rVV10 relaxed the best, and the other functionals took its lowest structure, which they relaxed again on metals and left as it was elsewhere, so another form may be lower in them. Each value is for the lowest structure found in which the adsorbate stays whole, counted from the clean slab and the free adsorbate, and is negative for binding. A member that reacted in every start, or in effect in its lowest structure, is missing. Reactions weren't searched for and no barrier was calculated, so a member with no remark on a lower product may be only metastable too. Members can also differ in their cell, as each one's coverage shows, and unlike surfaces in their slab's thickness and in how fully they're ended."], "members": [{"member": "HF", "note": "0.9 per nm²; hydrogen-bonded; counted from a metastable form of the clean slab; its class is unchecked against measurements", "r²SCAN+rVV10": -0.62, "rev-vdW-DF2": -0.56, "RPBE-D3": -0.52, "HSE06-D3": -0.57, "ωB97M-V": -0.54}, {"member": "HCl", "note": "0.9 per nm²; hydrogen-bonded; counted from a metastable form of the clean slab; its class is unchecked against measurements", "r²SCAN+rVV10": -0.48, "rev-vdW-DF2": -0.45, "RPBE-D3": -0.45, "HSE06-D3": -0.5, "ωB97M-V": -0.37}, {"member": "HBr", "note": "0.9 per nm²; hydrogen-bonded; counted from a metastable form of the clean slab; the search also met a lower product of a reaction, at -0.61 eV in r²SCAN+rVV10; its class is unchecked against measurements", "r²SCAN+rVV10": -0.4, "rev-vdW-DF2": -0.37, "RPBE-D3": -0.4, "HSE06-D3": -0.45, "ωB97M-V": -0.32}], "agreement": {"margin": 0.05, "all methods": {"on_each_member's_sign": {"agree": 3, "disagree": 0}, "on_each_pair's_order": {"agree": 2, "disagree": 0, "too_close_to_tell": 1}}, "rev-vdW-DF2 against r²SCAN+rVV10": {"on_each_member's_sign": {"agree": 3, "disagree": 0}, "on_each_pair's_order": {"agree": 3, "disagree": 0}, "mean_difference": 0.04, "mean_absolute_difference_as_percent_of_the_mean_size": 8.0, "mean_absolute_difference_in_changes_between_members_as_percent_of_their_mean_size": 13.6}, "RPBE-D3 against r²SCAN+rVV10": {"on_each_member's_sign": {"agree": 3, "disagree": 0}, "on_each_pair's_order": {"agree": 2, "disagree": 0, "too_close_to_tell": 1}, "mean_difference": 0.0433, "mean_absolute_difference_as_percent_of_the_mean_size": 8.7, "mean_absolute_difference_in_changes_between_members_as_percent_of_their_mean_size": 45.5}, "HSE06-D3 against r²SCAN+rVV10": {"on_each_member's_sign": {"agree": 3, "disagree": 0}, "on_each_pair's_order": {"agree": 2, "disagree": 0, "too_close_to_tell": 1}, "mean_difference": -0.00667, "mean_absolute_difference_as_percent_of_the_mean_size": 8.0, "mean_absolute_difference_in_changes_between_members_as_percent_of_their_mean_size": 45.5}, "ωB97M-V against r²SCAN+rVV10": {"on_each_member's_sign": {"agree": 3, "disagree": 0}, "on_each_pair's_order": {"agree": 2, "disagree": 0, "too_close_to_tell": 1}, "mean_difference": 0.09, "mean_absolute_difference_as_percent_of_the_mean_size": 18.0, "mean_absolute_difference_in_changes_between_members_as_percent_of_their_mean_size": 13.6}}}]}